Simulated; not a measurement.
{"reaction": "PtCl2(CO) + H2S → PtH(SH)Cl2(CO)", "what": "Oxidative addition in the gas: the metal inserts into the S–H bond of H2S.", "about": "One reaction of two uncharged molecules in the gas. The first is a precursor for atomic layer or chemical vapour deposition, a fragment of one or the product of its earlier exchanges, and the other a co-reactant, etchant, by-product or radical that it may meet. Such reactions run where doses overlap, and are only analogues of those on a surface. The reaction was listed by rule, so the same pair may react faster in another way, and its molecules may never have been made. Each is taken as a monomer, though some, such as BH3 and many of Al's, dimerise. Formulas show which atoms are joined, and no multiple bonds.", "method": {"program": "PySCF 2.15.1, in Gaussian basis sets with density fitting. Elements beyond Kr have scalar-relativistic core potentials, and lighter ones no relativity.", "search": "The learned potential OrbMol-v2 searched each molecule's shapes, conformers and spins. It sought the path from random guesses with the bonds half made, and by drawing the free molecules together, and followed each saddle down on both sides. Isomers of one complex are taken to interconvert freely.", "structures": "The lowest few forms of each molecule and the lowest path's saddles were relaxed in ωB97X-D3(BJ), in def2-TZVP with def2-SVP on C and H. So were that path's intermediates, and the reactants' complex and the deepest one where the potential binds them by over 34 kJ/mol, in one whole spin. That functional also gave the harmonic vibrations (by finite differences), the dipoles, the Mayer bond orders and the Hirshfeld charges, whose free atoms are spherical, spin-restricted Hartree–Fock ones.", "energies": "Single points on those structures in def2-TZVPD, with no counterpoise correction. ωB97M-V is the main method, and each molecule has the spin that is lowest in it. Open shells are unrestricted, and so is a singlet saddle, pair's complex or molecule with a partly filled d shell, where ωB97X-D3(BJ) finds that lower. Those states were tested for stability only in that functional, from which the others start. The d⁰ molecules of Cr, Ru and Os were tested too, unless a doubt says otherwise, but are taken as open shells only where all four functionals prefer that by 8 kJ/mol or more, since exact exchange favours it. Other singlet molecules are restricted and untested. r²SCAN has no exact exchange, and usually puts barriers too low. Spin–orbit coupling is left out, but for the levels of free O, OH and halogen atoms, which are from separate first-order PBE0 runs in our DFT code.", "CCSD(T)": "On restricted Hartree–Fock orbitals with a frozen core, in def2-TZVPP, plus MP2's change on going to def2-QZVPP. It isn't extrapolated to a complete basis. Transition metals' outer s and p shells, and the d shells of Ga to Br and In to I, are correlated in these valence bases with no counterpoise correction, which overbinds their saddles and complexes (by up to 26 kJ/mol, or 39%, in a few tests in MP2).", "thermal_terms": "Ideal gases at 1 bar, of rigid rotors with unscaled harmonic vibrations, each in one conformer. The entropy of modes under about 100 cm⁻¹ is damped by Grimme's formula. All the methods share these terms.", "rates": "Transition-state theory from the free reactants over each saddle, with Eckart's tunnelling. That is in series with their meeting, as hard spheres 5 Å across, and with the products' parting, by detailed balance with such a meeting (or for a single product, with its falling apart at kT/h). They're forward rates, in the limit of high pressure, with any complex in a steady state. An error of 10 kJ/mol changes one eightfold at 300 °C. The shared entropies' error can be tenfold too, and isn't in the spread."}, "known_errors": ["Against measurements on small molecules, ωB97M-V missed three of our five marks. Its reaction enthalpies are off by 7 kJ/mol on average (8%) in 27 cases with no transition metal, which passed, and by 20 (24%) in 14 with one, which missed. Its 16 rates of abstraction are off threefold on average, which passed. Its 12 other rates are off twentyfold, and their changes between like cases by 106%, which missed. The worst are its only two of transition metals: Ti(NMe2)4 with NH3 is ten million times too slow, for no known reason, and Fe(CO)4 with H2, which changes spin, 20,000 times too fast. Its 20 activation energies are off by 7 kJ/mol (42%), which missed. In that order CCSD(T), which lacks that Ti case, is off by 6%, 16%, elevenfold, eightfold and 21%. Four more cases have no calculated rate. Nearly all the rates are of silanes and germanes, and none is of Mo, W, Ru, Rh or Ir, nor of an exchange between centres, a silylation, an addition to an oxo or a transfer of O.", "In 47 random cases with a rate, most of them small, a separate search from other random starts gave one over ten times higher in 1 (2%), by 300,000 times, and over ten times lower in 2.", "DFT refines only the potential's lowest saddle for a stage, unless that fails. "], "molecules": {"PtCl2(CO)": {"spin": "singlet", "charges_e": ["Pt +0.41"], "dipole_D": 1.05, "symmetry_number": 2}, "H2S": {"spin": "singlet", "reacting_bonds": ["S–H 1.34 Å, order 0.99"], "charges_e": ["S -0.13"], "dipole_D": 1.16, "symmetry_number": 2}, "PtH(SH)Cl2(CO)": {"spin": "singlet", "reacting_bonds": ["Pt–S 2.25 Å, order 1.00", "Pt–H 1.51 Å, order 0.88"], "charges_e": ["Pt +0.44"], "dipole_D": 2.63, "symmetry_number": 1}}, "the_parted_bond_in_the_product": "S–H 2.72 Å, order 0.11", "reaction_enthalpy_at_298_K_kJ_mol": {"ωB97M-V": -21.5, "PW6B95-D3(BJ)": -19.4, "PBE0-D3(BJ)": -27.5, "r²SCAN-D4": -37.8, "CCSD(T)": -29.7, "range": "18.4 kJ/mol, 68% of their mean size", "signs": "agree"}, "of_which_zero_point_kJ_mol": 7.2, "reaction_entropy_at_298_K_J_mol_K": -147.2, "ωB97M-V_reaction_free_energy_at_1_bar_kJ_mol": {"100 °C": 33.5, "200 °C": 48.0, "300 °C": 62.3, "400 °C": 76.3}, "paths": [{"whole_spin": "singlet", "tries": 192, "path": "The lowest found. A lower one may exist.", "stages": [{"saddle_between": "the reactants' complex and the product, by descents in DFT", "imaginary_mode_cm-1": "514i", "enthalpy_over_the_free_reactants_at_298_K_kJ_mol": {"ωB97M-V": -21.9, "PW6B95-D3(BJ)": -20.4, "PBE0-D3(BJ)": -28.8, "r²SCAN-D4": -37.2, "CCSD(T)": -30.2, "range": "16.8 kJ/mol, 61% of their mean size", "signs": "agree"}, "of_which_zero_point_kJ_mol": 3.5, "entropy_at_298_K_J_mol_K": -152.0, "parting": ["S–H 2.16 Å, order 0.24"], "forming": ["Pt–S 2.26 Å, order 0.94", "Pt–H 1.54 Å, order 0.78"], "other_bonds_between_the_two": ["C–S 4.25 Å, order 0.14"], "charge_on_the_first_reactants_atoms_e": 0.0, "structure_Å": "Pt 0.00 0.00 0.00; C -1.77 -0.10 0.90; O -2.80 -0.11 1.37; Cl -0.62 -1.71 -1.40; Cl 0.66 1.59 1.51; S 1.90 0.21 -1.20; H 2.43 1.23 -0.50; H -0.09 1.04 -1.13"}], "lowest_complexes_found": [{"what": "the reactants' complex", "enthalpy_over_the_free_reactants_at_298_K_kJ_mol": {"ωB97M-V": -147.3, "PW6B95-D3(BJ)": -138.5, "PBE0-D3(BJ)": -144.4, "r²SCAN-D4": -135.5, "range": "11.8 kJ/mol, 8% of their mean size", "signs": "agree"}, "entropy_at_298_K_J_mol_K": -147.2, "parting": ["S–H 1.35 Å, order 0.95"], "forming": ["Pt–S 2.34 Å, order 0.63", "Pt–H 2.91 Å, order 0.00"], "charge_on_the_first_reactants_atoms_e": -0.3}]}], "rates": {"°C": [100, 200, 300, 400], "log10_rate_constant_cm3_per_molecule_and_s": {"ωB97M-V": [-11.5, -11.9, -12.1, -12.3], "PW6B95-D3(BJ)": [-11.7, -12.1, -12.3, -12.4], "PBE0-D3(BJ)": [-10.6, -11.2, -11.6, -11.8], "r²SCAN-D4": [-9.7, -10.2, -10.7, -11.1], "CCSD(T)": [-10.4, -11.0, -11.4, -11.6], "range": [2.0, 1.9, 1.6, 1.3]}, "ωB97M-V_log10_chance_per_collision": [-2.1, -2.6, -2.8, -3.0], "ωB97M-V_limited_at_300_°C_by": "a saddle", "ωB97M-V_tunnelling_factor_at_the_highest_saddle": [1.0, 1.0, 1.0, 1.0]}, "doubts": ["A single product has to lose its energy in collisions, so at a reactor's low pressure the rate can be far lower, or the product may fall apart in another way.", "Some of these results are doubtful; see the notes after them."], "notes_on_the_results": {"doubts": ["In ωB97X-D3(BJ) PtH(SH)Cl2(CO) has a singlet form at least 137 kJ/mol lower, in which a new H–S bond has formed and a ligand has left the Pt, so it may not last.", "Its highest saddle lies below the free reactants in electronic energy, where transition-state theory overstates the rate. No barrier was sought on the way into the complex before it.", "At 100 °C and 1 bar a complex's free energy in ωB97M-V is 92 kJ/mol under both the free reactants' and the products'. So once collisions have cooled it the pair can be held there, and the products may come far more slowly than this rate, which counts only free reactants."]}, "run_times": ["search over shapes, conformers and spins, with the learned potential OrbMol-v2, 3 runs (3 to 8 atoms): 6 to 39 s each on 4 vCPUs (AMD EPYC, Intel Xeon).", "ωB97X-D3(BJ) relaxations and vibrations, and single points in four functionals, in PySCF, 2 runs (5 to 8 atoms): 673 to 4,058 s each on 16 vCPUs (AMD EPYC).", "ωB97X-D3(BJ) relaxations and vibrations, and single points in four functionals, in PySCF (3 atoms): 7 s on 4 vCPUs (Intel Xeon).", "search for a reaction's path, with the learned potential OrbMol-v2, 2 runs (8 atoms): 141 to 180 s each on 16 vCPUs (AMD EPYC).", "ωB97X-D3(BJ) saddle search and vibrations, and single points in four functionals, in PySCF (8 atoms): 1,338 s on 8 vCPUs (Intel Xeon).", "ωB97X-D3(BJ) relaxation of a complex, its vibrations, and single points in four functionals, in PySCF (8 atoms): 481 s on 8 vCPUs (AMD EPYC).", "CCSD(T) in a triple-zeta basis, and MP2 in that and a quadruple-zeta one, in PySCF, 2 runs (8 atoms): 803 to 1,086 s each on 16 vCPUs (AMD EPYC).", "CCSD(T) in a triple-zeta basis, and MP2 in that and a quadruple-zeta one, in PySCF (5 atoms): 563 s on 8 vCPUs (AMD EPYC).", "CCSD(T) in a triple-zeta basis, and MP2 in that and a quadruple-zeta one, in PySCF (3 atoms): 4 s on 4 vCPUs (AMD EPYC).", "search for forms with the ligands in other places, with the learned potential OrbMol-v2 (8 atoms): 25 s on 4 vCPUs (Intel Xeon)."]}